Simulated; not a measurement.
{"series": "Selective deposition: WCl₅ [tungsten pentachloride] on a layer of each inhibitor on amorphous SiO₂ with 4.1 OH per nm²", "what_changes": "the inhibitor", "about": "These values are gathered from the members' own records, and the series may have further members that aren't given here. A pair of members is compared in the methods that have both. The methods disagree on it if two put it in opposite orders, each by more than any stated margin, and it's otherwise too close to tell if one is within that margin. Signs are counted likewise. A percentage is null where the mean size is within the margin. Agreement between methods doesn't show that they're right.", "quantities": [{"quantity": "the whole precursor's adsorption energy on the full layer, in eV", "methods_and_checks": ["Plane-wave PAW DFT on slabs in the DFT code. Learned potentials proposed the structures, r²SCAN+rVV10 converged them, and any other method is a single point on those. Energies have no zero-point terms. Each member has the fastest of its searched reactions, by transition-state theory at 250 °C and 10 Pa, so the sort can change along the series. A product can fall back until its by-product leaves, or until a further step uses it up, which is assumed to take a second. An H atom that splits off an arriving molecule on a metal is assumed not to return. The layer is one packing in a small periodic cell, on an ideal slab, and a missing molecule repeats in every cell. A real layer has a range of gaps, and boundaries and dirt, and can spread aside to make room. A co-reactant can also change it, as by hydrolysing a silane's remaining ligands. So these numbers don't say whether a real film grows. No barrier in a layer has been checked against a measurement. Forty cases on layers were searched again, from another seed and with twice the effort. In r²SCAN+rVV10, 76 bound states moved by 0.06 eV on average (5% of the binding), and three were lower by 0.2 to 0.9 eV. 126 reactions' tops moved by 0.15 eV (13% of their mean distance from the gas's level): 12 were lower by 0.2 to 1.3 eV, and 14 higher by 0.2 to 1.0. So the fastest rate at 250 °C moved over a hundredfold on 17 of 75 faces. Both searches share their potentials and their rules for sites, and can miss the same path. These are calculated steps on ideal slabs, and no forecast of whether or where a film grows, even where the methods agree. A rule that we built on such steps called 22 of 50 published cases of selective deposition rightly (44%), where always saying “no selectivity” gets 25."], "members": [{"member": "AcOH [acetic acid]", "r²SCAN+rVV10": -1.3, "rev-vdW-DF2": -1.08, "optB88-vdW": -1.33, "HSE06-D3(BJ)": -1.27}, {"member": "SiMe₂(NMe₂)₂ [bis(dimethylamino)dimethylsilane]", "r²SCAN+rVV10": -1.11, "rev-vdW-DF2": -0.95, "optB88-vdW": -1.13, "HSE06-D3(BJ)": -1.1}, {"member": "SiMe₃(NMe₂) [(dimethylamino)trimethylsilane]", "r²SCAN+rVV10": -0.57, "rev-vdW-DF2": -0.45, "optB88-vdW": -0.73, "HSE06-D3(BJ)": -0.72}], "agreement": {"margin": 0.1, "all methods": {"on_each_member's_sign": {"agree": 3, "disagree": 0}, "on_each_pair's_order": {"agree": 3, "disagree": 0}}, "rev-vdW-DF2 against r²SCAN+rVV10": {"on_each_member's_sign": {"agree": 3, "disagree": 0}, "on_each_pair's_order": {"agree": 3, "disagree": 0}, "mean_difference": 0.167, "mean_absolute_difference_as_percent_of_the_mean_size": 16.8, "mean_absolute_difference_in_changes_between_members_as_percent_of_their_mean_size": 13.7}, "optB88-vdW against r²SCAN+rVV10": {"on_each_member's_sign": {"agree": 3, "disagree": 0}, "on_each_pair's_order": {"agree": 3, "disagree": 0}, "mean_difference": -0.07, "mean_absolute_difference_as_percent_of_the_mean_size": 7.0, "mean_absolute_difference_in_changes_between_members_as_percent_of_their_mean_size": 19.2}, "HSE06-D3(BJ) against r²SCAN+rVV10": {"on_each_member's_sign": {"agree": 3, "disagree": 0}, "on_each_pair's_order": {"agree": 3, "disagree": 0}, "mean_difference": -0.0367, "mean_absolute_difference_as_percent_of_the_mean_size": 6.4, "mean_absolute_difference_in_changes_between_members_as_percent_of_their_mean_size": 24.7}}}, {"quantity": "the energy of the fastest reaction's top on the full layer, from the reactants, in eV", "methods_and_checks": ["Plane-wave PAW DFT on slabs in the DFT code. Learned potentials proposed the structures, r²SCAN+rVV10 converged them, and any other method is a single point on those. Energies have no zero-point terms. Each member has the fastest of its searched reactions, by transition-state theory at 250 °C and 10 Pa, so the sort can change along the series. A product can fall back until its by-product leaves, or until a further step uses it up, which is assumed to take a second. An H atom that splits off an arriving molecule on a metal is assumed not to return. The layer is one packing in a small periodic cell, on an ideal slab, and a missing molecule repeats in every cell. A real layer has a range of gaps, and boundaries and dirt, and can spread aside to make room. A co-reactant can also change it, as by hydrolysing a silane's remaining ligands. So these numbers don't say whether a real film grows. No barrier in a layer has been checked against a measurement. Forty cases on layers were searched again, from another seed and with twice the effort. In r²SCAN+rVV10, 76 bound states moved by 0.06 eV on average (5% of the binding), and three were lower by 0.2 to 0.9 eV. 126 reactions' tops moved by 0.15 eV (13% of their mean distance from the gas's level): 12 were lower by 0.2 to 1.3 eV, and 14 higher by 0.2 to 1.0. So the fastest rate at 250 °C moved over a hundredfold on 17 of 75 faces. Both searches share their potentials and their rules for sites, and can miss the same path. These are calculated steps on ideal slabs, and no forecast of whether or where a film grows, even where the methods agree. A rule that we built on such steps called 22 of 50 published cases of selective deposition rightly (44%), where always saying “no selectivity” gets 25."], "members": [{"member": "AcOH [acetic acid]", "note": "[C₂H₃O₂]* + WCl₅ → Cl* + [C₂H₃O₂]WCl₄, where the inhibitor's group is in square brackets.", "r²SCAN+rVV10": 0.46, "rev-vdW-DF2": 0.62, "optB88-vdW": 0.32, "HSE06-D3(BJ)": 0.55}, {"member": "SiMe₂(NMe₂)₂ [bis(dimethylamino)dimethylsilane]", "note": "O–H* + WCl₅ → O–WCl₄* + HCl.", "r²SCAN+rVV10": 0.01, "rev-vdW-DF2": 0.23, "optB88-vdW": -0.09, "HSE06-D3(BJ)": 0.04}, {"member": "SiMe₃(NMe₂) [(dimethylamino)trimethylsilane]", "note": "O–[C₃H₉Si]* + WCl₅ → O–WCl₄* + [C₃H₉Si]Cl, where the inhibitor's group is in square brackets.", "r²SCAN+rVV10": 1.35, "rev-vdW-DF2": 1.45, "optB88-vdW": 1.14, "HSE06-D3(BJ)": 1.31}], "agreement": {"margin": 0.1, "all methods": {"on_each_member's_sign": {"agree": 2, "disagree": 0, "too_close_to_tell": 1}, "on_each_pair's_order": {"agree": 3, "disagree": 0}}, "rev-vdW-DF2 against r²SCAN+rVV10": {"on_each_member's_sign": {"agree": 2, "disagree": 0, "too_close_to_tell": 1}, "on_each_pair's_order": {"agree": 3, "disagree": 0}, "mean_difference": 0.16, "mean_absolute_difference_as_percent_of_the_mean_size": 26.4, "mean_absolute_difference_in_changes_between_members_as_percent_of_their_mean_size": 9.0}, "optB88-vdW against r²SCAN+rVV10": {"on_each_member's_sign": {"agree": 2, "disagree": 0, "too_close_to_tell": 1}, "on_each_pair's_order": {"agree": 3, "disagree": 0}, "mean_difference": -0.15, "mean_absolute_difference_as_percent_of_the_mean_size": 24.7, "mean_absolute_difference_in_changes_between_members_as_percent_of_their_mean_size": 8.2}, "HSE06-D3(BJ) against r²SCAN+rVV10": {"on_each_member's_sign": {"agree": 2, "disagree": 0, "too_close_to_tell": 1}, "on_each_pair's_order": {"agree": 3, "disagree": 0}, "mean_difference": 0.0267, "mean_absolute_difference_as_percent_of_the_mean_size": 8.8, "mean_absolute_difference_in_changes_between_members_as_percent_of_their_mean_size": 9.7}}}, {"quantity": "the whole precursor's adsorption energy on the layer with one molecule missing, in eV", "methods_and_checks": ["Plane-wave PAW DFT on slabs in the DFT code. Learned potentials proposed the structures, r²SCAN+rVV10 converged them, and any other method is a single point on those. Energies have no zero-point terms. Each member has the fastest of its searched reactions, by transition-state theory at 250 °C and 10 Pa, so the sort can change along the series. A product can fall back until its by-product leaves, or until a further step uses it up, which is assumed to take a second. An H atom that splits off an arriving molecule on a metal is assumed not to return. The layer is one packing in a small periodic cell, on an ideal slab, and a missing molecule repeats in every cell. A real layer has a range of gaps, and boundaries and dirt, and can spread aside to make room. A co-reactant can also change it, as by hydrolysing a silane's remaining ligands. So these numbers don't say whether a real film grows. No barrier in a layer has been checked against a measurement. Forty cases on layers were searched again, from another seed and with twice the effort. In r²SCAN+rVV10, 76 bound states moved by 0.06 eV on average (5% of the binding), and three were lower by 0.2 to 0.9 eV. 126 reactions' tops moved by 0.15 eV (13% of their mean distance from the gas's level): 12 were lower by 0.2 to 1.3 eV, and 14 higher by 0.2 to 1.0. So the fastest rate at 250 °C moved over a hundredfold on 17 of 75 faces. Both searches share their potentials and their rules for sites, and can miss the same path. These are calculated steps on ideal slabs, and no forecast of whether or where a film grows, even where the methods agree. A rule that we built on such steps called 22 of 50 published cases of selective deposition rightly (44%), where always saying “no selectivity” gets 25."], "members": [{"member": "AcOH [acetic acid]", "r²SCAN+rVV10": -1.29, "rev-vdW-DF2": -1.09, "optB88-vdW": -1.29, "HSE06-D3(BJ)": -1.27}, {"member": "SiMe₂(NMe₂)₂ [bis(dimethylamino)dimethylsilane]", "note": "The full layer's own pose binds less well without the missing molecule.", "r²SCAN+rVV10": -0.94, "rev-vdW-DF2": -0.8, "optB88-vdW": -0.97, "HSE06-D3(BJ)": -0.98}, {"member": "SiMe₃(NMe₂) [(dimethylamino)trimethylsilane]", "r²SCAN+rVV10": -0.86, "rev-vdW-DF2": -0.65, "optB88-vdW": -0.94, "HSE06-D3(BJ)": -0.98}], "agreement": {"margin": 0.1, "all methods": {"on_each_member's_sign": {"agree": 3, "disagree": 0}, "on_each_pair's_order": {"agree": 2, "disagree": 0, "too_close_to_tell": 1}}, "rev-vdW-DF2 against r²SCAN+rVV10": {"on_each_member's_sign": {"agree": 3, "disagree": 0}, "on_each_pair's_order": {"agree": 2, "disagree": 0, "too_close_to_tell": 1}, "mean_difference": 0.183, "mean_absolute_difference_as_percent_of_the_mean_size": 17.8, "mean_absolute_difference_in_changes_between_members_as_percent_of_their_mean_size": 16.3}, "optB88-vdW against r²SCAN+rVV10": {"on_each_member's_sign": {"agree": 3, "disagree": 0}, "on_each_pair's_order": {"agree": 2, "disagree": 0, "too_close_to_tell": 1}, "mean_difference": -0.0367, "mean_absolute_difference_as_percent_of_the_mean_size": 3.6, "mean_absolute_difference_in_changes_between_members_as_percent_of_their_mean_size": 18.6}, "HSE06-D3(BJ) against r²SCAN+rVV10": {"on_each_member's_sign": {"agree": 3, "disagree": 0}, "on_each_pair's_order": {"agree": 2, "disagree": 0, "too_close_to_tell": 1}, "mean_difference": -0.0467, "mean_absolute_difference_as_percent_of_the_mean_size": 5.8, "mean_absolute_difference_in_changes_between_members_as_percent_of_their_mean_size": 32.6}}}, {"quantity": "the energy of the fastest reaction's top on the layer with one molecule missing, from the reactants, in eV", "methods_and_checks": ["Plane-wave PAW DFT on slabs in the DFT code. Learned potentials proposed the structures, r²SCAN+rVV10 converged them, and any other method is a single point on those. Energies have no zero-point terms. Each member has the fastest of its searched reactions, by transition-state theory at 250 °C and 10 Pa, so the sort can change along the series. A product can fall back until its by-product leaves, or until a further step uses it up, which is assumed to take a second. An H atom that splits off an arriving molecule on a metal is assumed not to return. The layer is one packing in a small periodic cell, on an ideal slab, and a missing molecule repeats in every cell. A real layer has a range of gaps, and boundaries and dirt, and can spread aside to make room. A co-reactant can also change it, as by hydrolysing a silane's remaining ligands. So these numbers don't say whether a real film grows. No barrier in a layer has been checked against a measurement. Forty cases on layers were searched again, from another seed and with twice the effort. In r²SCAN+rVV10, 76 bound states moved by 0.06 eV on average (5% of the binding), and three were lower by 0.2 to 0.9 eV. 126 reactions' tops moved by 0.15 eV (13% of their mean distance from the gas's level): 12 were lower by 0.2 to 1.3 eV, and 14 higher by 0.2 to 1.0. So the fastest rate at 250 °C moved over a hundredfold on 17 of 75 faces. Both searches share their potentials and their rules for sites, and can miss the same path. These are calculated steps on ideal slabs, and no forecast of whether or where a film grows, even where the methods agree. A rule that we built on such steps called 22 of 50 published cases of selective deposition rightly (44%), where always saying “no selectivity” gets 25."], "members": [{"member": "AcOH [acetic acid]", "note": "O–H* + WCl₅ → O–WCl₄* + HCl.", "r²SCAN+rVV10": 0.1, "rev-vdW-DF2": 0.2, "optB88-vdW": -0.06, "HSE06-D3(BJ)": 0.02}, {"member": "SiMe₂(NMe₂)₂ [bis(dimethylamino)dimethylsilane]", "note": "O–H* + WCl₅ → O–WCl₄* + HCl.", "r²SCAN+rVV10": 0.1, "rev-vdW-DF2": 0.24, "optB88-vdW": -0.08, "HSE06-D3(BJ)": 0.01}, {"member": "SiMe₃(NMe₂) [(dimethylamino)trimethylsilane]", "note": "O–H* + WCl₅ → O–WCl₄* + HCl. Its top is a constrained structure, and no saddle.", "r²SCAN+rVV10": -0.2, "rev-vdW-DF2": 0.09, "optB88-vdW": -0.19, "HSE06-D3(BJ)": -0.21}], "agreement": {"margin": 0.1, "all methods": {"on_each_member's_sign": {"agree": 0, "disagree": 0, "too_close_to_tell": 3}, "on_each_pair's_order": {"agree": 2, "disagree": 0, "too_close_to_tell": 1}}, "rev-vdW-DF2 against r²SCAN+rVV10": {"on_each_member's_sign": {"agree": 0, "disagree": 0, "too_close_to_tell": 3}, "on_each_pair's_order": {"agree": 2, "disagree": 0, "too_close_to_tell": 1}, "mean_difference": 0.177, "mean_absolute_difference_as_percent_of_the_mean_size": 132.5, "mean_absolute_difference_in_changes_between_members_as_percent_of_their_mean_size": 63.3}, "optB88-vdW against r²SCAN+rVV10": {"on_each_member's_sign": {"agree": 1, "disagree": 0, "too_close_to_tell": 2}, "on_each_pair's_order": {"agree": 2, "disagree": 0, "too_close_to_tell": 1}, "mean_difference": -0.11, "mean_absolute_difference_as_percent_of_the_mean_size": 87.5, "mean_absolute_difference_in_changes_between_members_as_percent_of_their_mean_size": 63.3}, "HSE06-D3(BJ) against r²SCAN+rVV10": {"on_each_member's_sign": {"agree": 1, "disagree": 0, "too_close_to_tell": 2}, "on_each_pair's_order": {"agree": 2, "disagree": 0, "too_close_to_tell": 1}, "mean_difference": -0.06, "mean_absolute_difference_as_percent_of_the_mean_size": 45.0, "mean_absolute_difference_in_changes_between_members_as_percent_of_their_mean_size": 26.7}}}]}